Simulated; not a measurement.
{"formula": "V3Mn8In", "space_group": "P3m1", "property": "plasma frequency and Fermi velocity", "method": {"name": "r²SCAN", "program": "The DFT code and BoltzTraP2 26.3.1", "known_error": "In our tests on 28 metals, its plasma frequencies missed the measured ones by 13% in the median and were mostly too high, most of all in the magnets Fe and FeSn, at 1.7 and 2.6 times the measured."}, "notes": ["BoltzTraP2 interpolated the bands from 1197 irreducible k-points. The sums over the Fermi surface are at 300 K, without spin–orbit coupling, averaged over magnetic domains. The plasma frequency is Drude's, unscreened. All electrons are taken to have one mean free path λ, which isn't calculated. Correlations that make electrons heavier are left out.", "These are the figures of the magnetic order that is given, and can change much with that order.", "The remaining notes are on the crystal's structure and ground state.", "r²SCAN can give a metal moments that are too large, or that the real one lacks, and can choose the wrong order.", "r²SCAN's large moments on Mn made several metals' volumes over 5% too large in our tests."], "caution": "The crystal's structure or ground state is in some doubt; see the notes after the results.", "structure": {"cell": {"a": 5.026, "c": 7.946}, "sites": [["V", "1a", 0, 0, 0], ["V", "1a", 0, 0, 0.362], ["V", "1b", "1/3", "2/3", 0.4943], ["Mn", "1c", "2/3", "1/3", 0.4299], ["Mn", "1c", "2/3", "1/3", 0.9325], ["Mn", "3d", 0.4953, 0.5047, 0.1894], ["Mn", "3d", 0.8391, 0.1609, 0.6729], ["In", "1b", "1/3", "2/3", 0.865]], "relaxed_in": "r²SCAN", "starting_structure": "a guess, made by putting other elements into a known structure and scaling its cell"}, "values": {"plasma_frequency_eV": 1.17, "rms_fermi_velocity_1e5_m_per_s": 0.99, "resistivity_times_mean_free_path_1e-16_ohm_m2": 38.4, "lowest_plasma_frequency_eV": 1.11, "highest_plasma_frequency_eV": 1.3, "resistivity_times_mean_free_path_along_best_axis_1e-16_ohm_m2": 32.0, "resistivity_times_mean_free_path_along_worst_axis_1e-16_ohm_m2": 42.7}, "ground_state": {"method": "r²SCAN", "program": "dft", "energy_above_hull_meV_per_atom": 189, "magnetic_order": "antiferromagnetic"}, "notes_on_the_results": {"notes": ["The plasma frequency is 1.11 eV in the ab plane and 1.30 along c, with a root mean square of 1.17. On their own k-mesh, these sums have 0.78 states per eV and atom at the Fermi level.", "The resistivity times λ is 42.7 × 10⁻¹⁶ Ω m² in the ab plane and 32.0 along c, with a harmonic mean of 38.4.", "The remaining notes are on the crystal's structure and ground state.", "In its magnetic order, a distortion strains the crystal by up to 0.7% and shifts atoms by up to 0.08 Å, which is averaged out in the structure that is given."]}, "run_times": {"this_property": ["r²SCAN single point with band energies, 15 runs (24 atoms, 240 k-points, spin-polarised): from 72 s (bands at 70 k-points) to 14 min (bands at 240 k-points) on 16 vCPUs, summing to 58 min.", "BoltzTraP2, band interpolation and Boltzmann transport, 4 runs (24 atoms, 26 bands): from 6 s (455 irreducible k-points) to 13 s (1,197 irreducible k-points) on 4 vCPUs (AMD EPYC), summing to 33 s.", "Together these used 16 vCPU-hours."]}}